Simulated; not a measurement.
{"material": "amorphous Si₇₈Mg₂₂ oxide", "family": "silicate, aluminate and oxynitride glasses", "design": {"Al": 0, "Mg": 22, "Sr": 0, "La": 0, "Y": 0, "Sc": 0, "Ta": 0, "Ti": 0, "nitrogen": 0}, "nominal_atomic_percent": {"Si": 28.06, "Mg": 7.91, "O": 64.03}, "method": "One small cell of this glass, which a learned potential quenched from the melt. r²SCAN in the DFT code relaxed the atoms without spin, in a cell whose volume the potential had set, and HSE06 was run on the result. A gap lies between a cell's highest filled and lowest empty levels at Γ, so tail and defect states count. The formation energy is from the elements' crystals and O₂ and N₂ molecules, with no correction. The quench is many orders of magnitude faster than any real melt's, and the glass has no hydrogen or pores, so a deposited film may be denser or lighter. This composition may crystallise or unmix when it is really melted.", "check_against_measurements": "None of these values has been checked against measurements.", "atoms_in_the_cell": {"Mg": 6, "O": 50, "Si": 22}, "shows_crystalline_order": false, "formation_energy_ev_per_atom": -2.885, "r2scan_gap_ev": 4.555, "hse06_gap_ev": 5.667, "relaxation": {"converged": true, "steps": 7, "energy_change_ev": -0.074, "largest_force_left_ev_per_angstrom": 0.012}, "structure_from_the_learned_potential": {"cubic_cell_side_angstrom": 10.408, "positions_angstrom": {"Mg": [[10.146, 1.261, 2.727], [1.822, 3.525, 1.009], [2.524, 6.087, 7.463], [2.044, 2.693, 3.498], [5.51, 8.119, 3.178], [0.9, 7.965, 5.642]], "O": [[3.196, 3.861, 2.317], [3.554, 0.083, 5.656], [9.32, 4.293, 0.643], [5.581, 9.134, 0.053], [1.93, 7.261, 4.216], [7.213, 7.451, 3.209], [3.207, 10.309, 0.077], [1.437, 6.639, 9.273], [3.941, 1.844, 7.767], [9.509, 1.606, 6.689], [1.15, 5.695, 1.194], [5.184, 4.084, 3.858], [8.125, 3.743, 6.819], [9.037, 10.307, 3.57], [6.991, 1.336, 7.195], [0.476, 8.191, 0.796], [4.206, 6.314, 3.04], [2.929, 8.092, 6.887], [5.45, 4.891, 1.268], [3.133, 7.705, 0.52], [7.144, 7.284, 9.768], [7.813, 5.495, 4.893], [0.592, 6.582, 6.953], [2.261, 2.305, 9.835], [6.795, 4.784, 9.393], [9.317, 7.779, 4.711], [7.358, 9.588, 8.515], [5.395, 9.428, 6.942], [7.035, 2.872, 0.652], [0.598, 0.117, 10.08], [1.704, 1.473, 1.762], [9.233, 5.958, 8.898], [10.051, 8.467, 8.734], [0.536, 3.717, 2.61], [9.369, 5.919, 2.821], [7.184, 6.209, 7.303], [8.506, 9.321, 0.297], [4.715, 3.183, 9.853], [3.469, 2.767, 5.34], [0.702, 1.658, 4.449], [3.503, 5.464, 5.453], [2.971, 4.33, 8.163], [1.633, 1.329, 6.809], [4.331, 9.273, 2.313], [7.738, 9.583, 5.847], [8.674, 2.505, 9.049], [0.023, 9.801, 5.727], [4.459, 7.997, 4.898], [5.698, 4.281, 6.315], [9.354, 1.711, 1.102]], "Si": [[4.471, 4.111, 5.309], [3.465, 2.992, 8.842], [7.607, 6.057, 8.866], [0.347, 1.035, 5.876], [10.06, 9.205, 10.208], [8.383, 6.654, 3.881], [9.004, 9.41, 4.851], [5.988, 3.926, 0.07], [7.213, 4.941, 6.279], [3.394, 6.788, 4.405], [4.074, 9.098, 0.77], [0.035, 6.911, 8.409], [4.496, 4.754, 2.542], [10.19, 4.929, 1.889], [6.853, 10.111, 7.096], [4.039, 9.004, 6.18], [7.107, 8.882, 9.93], [8.631, 2.802, 0.267], [8.303, 2.29, 7.495], [3.182, 1.48, 6.398], [1.623, 7.095, 0.437], [1.925, 0.867, 0.268]]}}, "structure_relaxed_by_dft": {"cubic_cell_side_angstrom": 10.408, "positions_angstrom": {"Mg": [[10.091, 1.222, 2.716], [1.766, 3.504, 0.997], [2.555, 6.122, 7.528], [2.033, 2.656, 3.462], [5.479, 8.117, 3.175], [0.773, 7.889, 5.573]], "O": [[3.183, 3.85, 2.27], [3.551, 0.038, 5.7], [9.39, 4.302, 0.64], [5.598, 9.135, 0.075], [1.933, 7.264, 4.242], [7.197, 7.475, 3.143], [3.205, 10.295, 0.077], [1.42, 6.624, 9.297], [3.944, 1.836, 7.778], [9.513, 1.606, 6.666], [1.172, 5.72, 1.237], [5.163, 4.074, 3.834], [8.146, 3.769, 6.789], [8.967, 10.301, 3.558], [7.004, 1.37, 7.2], [0.493, 8.209, 0.795], [4.175, 6.31, 3.045], [3.038, 8.037, 6.996], [5.442, 4.915, 1.266], [3.147, 7.695, 0.523], [7.153, 7.305, 9.73], [7.749, 5.516, 4.852], [0.608, 6.591, 6.966], [2.273, 2.303, 9.836], [6.775, 4.803, 9.374], [9.274, 7.786, 4.707], [7.388, 9.656, 8.551], [5.433, 9.443, 6.963], [7.083, 2.932, 0.682], [0.603, 0.112, 10.062], [1.677, 1.456, 1.745], [9.22, 5.946, 8.862], [10.04, 8.45, 8.738], [0.533, 3.719, 2.629], [9.358, 5.935, 2.822], [7.173, 6.212, 7.274], [8.515, 9.314, 0.324], [4.741, 3.159, 9.87], [3.49, 2.735, 5.353], [0.696, 1.617, 4.42], [3.497, 5.438, 5.442], [2.999, 4.343, 8.219], [1.635, 1.321, 6.8], [4.305, 9.274, 2.316], [7.753, 9.595, 5.879], [8.69, 2.555, 9.036], [0.018, 9.786, 5.702], [4.467, 7.981, 4.915], [5.697, 4.27, 6.297], [9.364, 1.708, 1.072]], "Si": [[4.47, 4.094, 5.291], [3.489, 2.984, 8.858], [7.599, 6.071, 8.836], [0.353, 1.015, 5.861], [10.059, 9.205, 10.201], [8.338, 6.675, 3.849], [8.983, 9.428, 4.845], [5.998, 3.945, 0.085], [7.199, 4.947, 6.252], [3.393, 6.775, 4.425], [4.082, 9.102, 0.774], [0.034, 6.902, 8.417], [4.469, 4.756, 2.529], [10.212, 4.946, 1.912], [6.879, 10.146, 7.121], [4.079, 8.965, 6.229], [7.119, 8.9, 9.943], [8.664, 2.827, 0.259], [8.319, 2.321, 7.483], [3.191, 1.45, 6.412], [1.633, 7.106, 0.452], [1.926, 0.852, 0.266]]}}, "run_times": ["a learned potential's quench at 7 K/ps in LAMMPS, 4 melts to a run, 4 runs (398 to 400 atoms): 3,291 to 4,667 s each on 4 vCPUs (AMD EPYC, Intel Xeon).", "a learned potential's quench of 6 small cells in LAMMPS (78 atoms): 223 s on 4 vCPUs (AMD EPYC).", "r²SCAN relaxation, 6 runs (78 to 81 atoms): 28 to 48 s each on 16 vCPUs (Intel Xeon).", "r²SCAN single point, 6 runs (78 to 81 atoms): 6 to 16 s each on 16 vCPUs (AMD EPYC, Intel Xeon).", "HSE06 single point, 6 runs (78 to 81 atoms): 14 to 29 s each on 16 vCPUs (AMD EPYC, Intel Xeon)."]}